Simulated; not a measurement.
{"material": "Fd-3m LuIr₂(111) on P2₁/m TiS₃(10-1)", "family": "metals on semiconductors and insulators", "design": {"substrate": "TiS3", "film": "LuIr2", "fit": 1}, "method": "One abrupt interface between two stoichiometric slabs in vacuum, at 0 K, with the film strained to the substrate. Indices are on the axes of each space group's standard setting. Each crystal was relaxed beforehand in r²SCAN+rVV10 in VASP. The learned potential PET-MAD ranked its faces and endings, and with D3 chose the arrangement, and but for magnetic metals and some other magnets set the film's thinning and inner displacements and each slab's far face, which DFT holds as they are. r²SCAN+rVV10 in our DFT code (PAW, 480 eV, dipole correction) relaxed up to 6 Å on each side of the interface, and the same atoms of each slab alone, for up to three pairs of endings. The values are those of the pair with the highest work of separation less the cost of its two cuts, which is the potential's less what the bare slabs gain in DFT. Band edges are those of the unstrained bulk crystals in HSE06, plus any spin–orbit shift from r²SCAN in VASP, lined up by the atoms' potentials in each slab's middle, and followed to the interface along any field there.", "check_against_measurements": {"summary": "The barriers were compared with published measurements on 249 pairs, whatever face was measured and with a pair's two barriers related by its measured gap, and were 0.45 eV off for electrons and 0.53 for holes (root mean square), with the largest misses on wide gaps. Their differences between two substrates under one metal beat predicting none, though for electrons only narrowly without the gaps of over 5 eV, but those between two metals on one substrate didn't: they were 0.44 eV off against 0.38, though 70% of those measured at 0.2 eV or more had the right sign. The works were compared with those of 62 pairs, mostly from liquid drops on ceramics or glass and then raised by 28% (the median by which the solid metals' calculated surface energies exceed their liquids' measured surface tensions), and were 0.76 J/m² too high on average, most of all on nitrides, SiC and diamond, and their differences were worse than predicting none (1.04 against 0.54 J/m²). The dipole is unchecked. Where two metals' barriers were calculated to differ by 0.65 eV or more, the measured difference was typically a third of that, so a ranking of metals is the calculation's, and may not hold in real contacts. The 25 electron barriers that were calculated at 0.6 eV or less, with 1.5 eV or more for holes, were 0.5 eV too low on average. About a fifth of the library was added after this comparison: most of its magnets, ordered alloys and semimetals, every crystal of over 24 atoms, and those with Pr, Nd or a noble gas. Eleven electron barriers with those metals, seven of them Cr's, were then 0.77 eV off, or 0.43 without Cr on BN, which was 2.2 eV too low. Three more were stopped unfinished.", "properties": {"electron barrier": {"bar": "missed, with an error in a change of substrate of 0.63 eV, against a bar of 0.40 and 1.31 for predicting no change", "least_change_taken_as_resolved": "0.65 eV"}, "hole barrier": {"bar": "missed, with an error in a change of substrate of 0.80 eV, against a bar of 0.40 and 1.71 for predicting no change", "least_change_taken_as_resolved": "0.8 eV"}}, "failed": {"a barrier's change between two metals on one substrate": "an error of 0.44 eV, against a bar of 0.40 and 0.38 for predicting no change", "work of separation": "an error in a change of 1.04 J/m², against a bar of 0.45 and 0.54 for predicting no change"}}, "known_limit": "Against measurements of liquid metals on crystals with a gap, this method's works of separation did worse than predicting no change. They are those of ideal, clean faces, and can be many times the measured ones, above all on diamond, SiC and nitrides. Where our DFT code holds a lanthanide's 4f shell in the core, it uses pslibrary's PAW files with an added f projector. That projector was set by agreement with VASP, so a repeat in VASP isn't wholly independent.", "warnings": ["The 4f electrons of Lu are held in the core, as for a trivalent atom, by pslibrary's PAW files with an added f projector that was set by agreement with VASP.", "Nothing tests how far the two crystals would react in time, or whether this interface could be grown. Other faces, endings or oxygen contents can give very different values."], "caution": "Some of these results are doubtful; see the notes after them.", "substrate": {"formula": "TiS3", "space_group": "P2_1/m", "lattice_lengths_A": [4.988, 3.403, 8.81], "face": "(10-1)", "cells_in_the_ending": 1, "outer_planes_before_relaxing": "S, S₂ at 0.4 Å, Ti at 0.7 Å, Ti at 1.9 Å", "on_the_relaxed_bare_face": "each element's outermost atom lies at a depth of 0.0 Å for S and 0.8 Å for Ti", "hse06_gap_eV": 1.09, "r2scan_rvv10_gap_without_spin_orbit_coupling_eV": 0.49, "spin_orbit_coupling_included": false, "bare_ionisation_energy_eV": 5.72, "bare_electron_affinity_eV": 4.63}, "film": {"formula": "LuIr2", "space_group": "Fd-3m", "lattice_lengths_A": [7.431, 7.431, 7.431], "face": "(111)", "cells_in_the_ending": 1, "outer_planes_before_relaxing": "Lu, Ir at 0.5 Å, Lu at 1.1 Å, Ir₃ at 2.7 Å", "on_the_relaxed_bare_face": "each element's outermost atom lies at a depth of 0.0 Å for Lu and 0.3 Å for Ir", "note": "The lattice lengths are the unstrained crystal's, and the bare levels the strained film's.", "bare_work_function_eV": 4.03}, "fit": "4 cells of LuIr₂(111) on 3 of TiS₃(10-1), with [1-21] along [101], in 97.5 Å² and 192 atoms; the film is strained by +4.9% and −2.9% in the plane and −0.2% along its normal", "values": {"electron_barrier_eV": 0.36, "hole_barrier_eV": 0.73, "work_of_separation_J_per_m2": 2.8, "shortest_distance_across_A": 2.2, "interface_dipole_eV": -0.95}, "standard_errors": {"electron_barrier_eV": 0.2, "hole_barrier_eV": 0.2, "interface_dipole_eV": 0.2}, "definitions": {"electron_barrier_eV": "The substrate's conduction edge less the Fermi level.", "hole_barrier_eV": "The Fermi level less the substrate's valence edge.", "work_of_separation_J_per_m2": "The energy to part the interface into two relaxed slabs, with the film still strained.", "shortest_distance_across_A": "The shortest distance between an atom of the substrate and one of the film.", "interface_dipole_eV": "How far joining raises the film's levels against the substrate's, from where a common vacuum level puts them.", "standard_errors": "Rough allowances for tied endings, a field in a slab, charge in r²SCAN's bands or a semimetal's gap on the k-mesh. They aren't statistical, and leave out the method's own error."}, "search": ["the learned potential PET-MAD, with D3's dispersion, relaxed 48 placings of 3 pairs of endings, and has a work of separation of 2.85 J/m² for this one", "TiS₃ ends, before relaxing and in one cell of its face, in S, S₂ at 0.4 Å, Ti at 0.7 Å, Ti at 1.9 Å", "LuIr₂ ends, before relaxing and in one cell of its face, in Lu, Ir at 0.5 Å, Lu at 1.1 Å, Ir₃ at 2.7 Å"], "other_endings": ["in the same DFT with LuIr₂ ending in Lu, Ir₃ at 1.6 Å, which ranks 0.71 J/m² behind: electron barrier 0.45 eV, hole barrier 0.64 eV, dipole −2.55 eV and work of separation 2.19 J/m², with a bare work function of 2.53 eV for LuIr₂ and Ir–S nearest across (its joined cell's furthest atom, of S, moved 2.25 Å; less sure, for a rearranged joined cell and the start of a reaction or of mixing)", "in the same DFT with LuIr₂ ending in Ir₃, Lu at 1.6 Å, Ir at 2.1 Å, Lu at 2.7 Å, which ranks 1.27 J/m² behind: electron barrier 0.69 eV, hole barrier 0.40 eV, dipole +0.19 eV and work of separation 1.53 J/m², with a bare work function of 5.51 eV for LuIr₂ and Ir–S nearest across (its joined cell's furthest atom, of S, moved 1.19 Å; less sure, for the start of a reaction or of mixing and an unsettled relaxation)"], "bonding": "shortest distance across 2.20 Å (Ir–S, the film's atom first); contacts within 1.17 times their covalent radii and 0.7 Å of both atoms' shortest: Ir–S 6.2 per nm² at 2.20–2.59 Å, Lu–S 16.4 per nm² at 2.50–3.39 Å, Lu–Ti 1.0 per nm² at 3.15 Å", "structure": {"cell_A": [[0.0, 9.548, 0.0], [-10.209, 0.0, 0.0], [0.0, 0.0, 48.0]], "symbols": "S S S Ti Ti S S S S S S Ti Ti S S S S S S Ti Ti S S S S S S Ti Ti S S S S S S Ti Ti S S S S S S Ti Ti S S S S S S Ti Ti S S S S S S Ti Ti S S S S S S Ti Ti S S S S S S Ti Ti S S S S S S Ti Ti S S S S S S Ti Ti S S S S S S Ti Ti S S S S S S Ti Ti S S S S S S Ti Ti S S S Ir Ir Ir Lu Ir Lu Ir Ir Ir Lu Ir Lu Ir Ir Ir Lu Ir Lu Ir Ir Ir Lu Ir Lu Ir Ir Ir Lu Ir Lu Ir Ir Ir Lu Ir Lu Ir Ir Ir Lu Ir Lu Ir Ir Ir Lu Ir Lu Ir Ir Ir Lu Ir Lu Ir Ir Ir Lu Ir Lu Ir Ir Ir Lu Ir Lu Ir Ir Ir Lu Ir Lu", "substrate_atoms": 120, "positions_from_the_learned_potential_A": [[-5.95, 6.17, 7.15], [-5.96, 2.99, 7.33], [-4.25, 8.89, 7.47], [-4.25, 4.7, 8.0], [-5.96, 7.97, 9.02], [-5.95, 3.48, 9.33], [-4.25, 0.2, 9.32], [-4.25, 6.39, 9.82], [-5.96, 8.18, 11.69], [-5.96, 4.79, 12.07], [-4.25, 1.44, 12.08], [-4.25, 6.56, 12.4], [-5.96, 0.46, 13.61], [-5.96, 5.58, 13.93], [-4.25, 2.24, 13.94], [-4.25, 8.39, 14.32], [-5.96, 0.65, 16.25], [-5.96, 6.8, 16.63], [-4.25, 3.46, 16.64], [-4.25, 8.57, 16.97], [-5.96, 2.47, 18.17], [-5.96, 7.59, 18.5], [-4.25, 4.25, 18.51], [-4.25, 0.85, 18.89], [-5.96, 2.66, 20.82], [-5.96, 8.81, 21.2], [-4.25, 5.47, 21.21], [-4.25, 1.04, 21.53], [-5.96, 4.49, 22.74], [-5.96, 0.06, 23.06], [-4.25, 6.26, 23.07], [-4.25, 2.86, 23.49], [-5.97, 4.71, 25.3], [-5.96, 1.32, 26.01], [-4.43, 7.75, 25.61], [-4.24, 3.18, 26.08], [-6.1, 6.62, 26.83], [-5.79, 2.34, 27.81], [-2.87, 8.34, 28.75], [-4.23, 5.2, 28.02], [-2.55, 6.17, 7.15], [-2.56, 2.99, 7.33], [-0.85, 8.89, 7.47], [-0.85, 4.7, 8.0], [-2.55, 7.97, 9.02], [-2.55, 3.48, 9.33], [-0.85, 0.2, 9.32], [-0.85, 6.39, 9.82], [-2.55, 8.18, 11.69], [-2.55, 4.79, 12.07], [-0.85, 1.44, 12.08], [-0.85, 6.56, 12.4], [-2.55, 0.46, 13.61], [-2.55, 5.58, 13.93], [-0.85, 2.24, 13.94], [-0.85, 8.39, 14.32], [-2.55, 0.65, 16.25], [-2.55, 6.8, 16.63], [-0.85, 3.46, 16.64], [-0.85, 8.57, 16.97], [-2.55, 2.47, 18.17], [-2.55, 7.59, 18.5], [-0.85, 4.25, 18.51], [-0.85, 0.85, 18.89], [-2.55, 2.66, 20.82], [-2.55, 8.81, 21.2], [-0.85, 5.47, 21.21], [-0.85, 1.04, 21.53], [-2.55, 4.49, 22.74], [-2.55, 0.06, 23.06], [-0.85, 6.26, 23.07], [-0.86, 2.85, 23.47], [-2.51, 4.72, 25.34], [-2.56, 1.32, 25.92], [-0.92, 7.59, 25.92], [-0.8, 3.06, 26.05], [-2.85, 6.7, 26.71], [-2.53, 2.38, 27.7], [-9.71, 8.23, 28.85], [-0.51, 4.63, 28.41], [-9.36, 6.17, 7.15], [-9.36, 2.99, 7.33], [-7.66, 8.89, 7.47], [-7.66, 4.7, 8.0], [-9.36, 7.97, 9.02], [-9.36, 3.48, 9.33], [-7.66, 0.2, 9.32], [-7.65, 6.39, 9.82], [-9.36, 8.18, 11.69], [-9.36, 4.79, 12.07], [-7.66, 1.44, 12.08], [-7.66, 6.56, 12.4], [-9.36, 0.46, 13.61], [-9.36, 5.58, 13.93], [-7.66, 2.24, 13.94], [-7.66, 8.39, 14.32], [-9.36, 0.65, 16.25], [-9.36, 6.8, 16.63], [-7.66, 3.46, 16.64], [-7.66, 8.57, 16.97], [-9.36, 2.47, 18.17], [-9.36, 7.59, 18.5], [-7.66, 4.25, 18.51], [-7.66, 0.85, 18.89], [-9.36, 2.66, 20.82], [-9.36, 8.81, 21.2], [-7.66, 5.47, 21.21], [-7.66, 1.04, 21.53], [-9.36, 4.49, 22.74], [-9.36, 0.06, 23.06], [-7.66, 6.26, 23.07], [-7.64, 2.86, 23.47], [-9.38, 4.68, 25.31], [-9.34, 1.24, 25.72], [-7.87, 7.64, 25.78], [-7.63, 3.11, 26.03], [-9.41, 6.52, 26.99], [-9.28, 2.14, 27.54], [-6.16, 8.21, 28.47], [-7.67, 4.96, 27.98], [-2.58, 3.98, 40.85], [-10.2, 3.98, 40.85], [-1.29, 1.49, 40.78], [-8.95, 1.57, 39.53], [-1.3, 3.14, 38.78], [-8.95, 4.71, 38.31], [-0.0, 2.29, 36.73], [-7.68, 2.3, 36.71], [-1.29, 4.7, 36.72], [-8.95, 4.67, 35.12], [-8.98, 1.58, 34.54], [-1.29, 3.02, 34.04], [-7.65, 0.63, 32.51], [-0.02, 0.54, 32.48], [-9.0, 2.99, 32.29], [-1.28, 3.11, 30.77], [-8.85, 4.57, 30.05], [-8.94, 1.09, 29.94], [-7.69, 3.98, 40.85], [-5.1, 3.98, 40.85], [-6.4, 1.49, 40.78], [-3.85, 1.57, 39.53], [-6.4, 3.14, 38.78], [-3.85, 4.71, 38.31], [-5.11, 2.29, 36.73], [-2.58, 2.3, 36.71], [-6.39, 4.7, 36.72], [-3.85, 4.67, 35.12], [-3.8, 1.47, 34.55], [-6.39, 3.02, 34.13], [-2.55, 0.71, 32.29], [-5.11, 0.58, 32.52], [-3.85, 3.0, 32.37], [-6.4, 2.93, 30.95], [-3.96, 4.54, 30.22], [-3.87, 1.21, 29.73], [-5.14, 8.75, 40.85], [-2.55, 8.75, 40.85], [-3.84, 6.26, 40.78], [-1.29, 6.35, 39.53], [-3.85, 7.91, 38.78], [-1.29, 9.48, 38.31], [-2.56, 7.06, 36.73], [-0.03, 7.07, 36.71], [-3.84, 9.48, 36.72], [-1.3, 9.45, 35.12], [-1.28, 6.17, 34.52], [-3.84, 7.79, 34.2], [-10.19, 5.39, 32.34], [-2.54, 5.32, 32.33], [-1.34, 7.82, 32.53], [-3.89, 7.82, 31.14], [-1.24, 9.34, 30.22], [-1.38, 6.41, 29.93], [-0.03, 8.75, 40.85], [-7.65, 8.75, 40.85], [-8.95, 6.26, 40.78], [-6.4, 6.35, 39.53], [-8.95, 7.91, 38.78], [-6.4, 9.48, 38.31], [-7.66, 7.06, 36.73], [-5.13, 7.07, 36.71], [-8.94, 9.48, 36.72], [-6.4, 9.45, 35.12], [-6.45, 6.17, 34.56], [-8.96, 7.8, 34.23], [-5.06, 5.41, 32.52], [-7.63, 5.26, 32.38], [-6.4, 7.8, 32.55], [-8.89, 7.68, 31.21], [-6.37, 9.36, 30.33], [-6.32, 6.04, 29.97]], "relaxed_positions_A": [[-5.95, 6.17, 7.15], [-5.96, 2.99, 7.33], [-4.25, 8.89, 7.47], [-4.25, 4.7, 8.0], [-5.96, 7.97, 9.02], [-5.95, 3.48, 9.33], [-4.25, 0.2, 9.32], [-4.25, 6.39, 9.82], [-5.96, 8.18, 11.69], [-5.96, 4.79, 12.07], [-4.25, 1.44, 12.08], [-4.25, 6.56, 12.4], [-5.96, 0.46, 13.61], [-5.96, 5.58, 13.93], [-4.25, 2.24, 13.94], [-4.25, 8.39, 14.32], [-5.96, 0.65, 16.25], [-5.96, 6.8, 16.63], [-4.25, 3.46, 16.64], [-4.25, 8.57, 16.97], [-5.96, 2.47, 18.17], [-5.96, 7.59, 18.5], [-4.25, 4.25, 18.51], [-4.25, 0.85, 18.89], [-5.96, 2.66, 20.82], [-5.96, 8.81, 21.2], [-4.25, 5.47, 21.21], [-4.25, 1.04, 21.53], [-5.96, 4.49, 22.74], [-5.96, 0.06, 23.06], [-4.25, 6.26, 23.07], [-4.25, 2.85, 23.48], [-5.97, 4.69, 25.3], [-5.96, 1.3, 26.06], [-4.42, 7.73, 25.6], [-4.24, 3.15, 26.1], [-6.13, 6.65, 26.85], [-5.8, 2.38, 27.86], [-2.89, 8.31, 28.76], [-4.23, 5.2, 28.03], [-2.55, 6.17, 7.15], [-2.56, 2.99, 7.33], [-0.85, 8.89, 7.47], [-0.85, 4.7, 8.0], [-2.55, 7.97, 9.02], [-2.55, 3.48, 9.33], [-0.85, 0.2, 9.32], [-0.85, 6.39, 9.82], [-2.55, 8.18, 11.69], [-2.55, 4.79, 12.07], [-0.85, 1.44, 12.08], [-0.85, 6.56, 12.4], [-2.55, 0.46, 13.61], [-2.55, 5.58, 13.93], [-0.85, 2.24, 13.94], [-0.85, 8.39, 14.32], [-2.55, 0.65, 16.25], [-2.55, 6.8, 16.63], [-0.85, 3.46, 16.64], [-0.85, 8.57, 16.97], [-2.55, 2.47, 18.17], [-2.55, 7.59, 18.5], [-0.85, 4.25, 18.51], [-0.85, 0.85, 18.89], [-2.55, 2.66, 20.82], [-2.55, 8.81, 21.2], [-0.85, 5.47, 21.21], [-0.85, 1.04, 21.53], [-2.55, 4.49, 22.74], [-2.55, 0.06, 23.06], [-0.85, 6.26, 23.07], [-0.86, 2.85, 23.46], [-2.52, 4.7, 25.34], [-2.57, 1.29, 25.93], [-0.94, 7.6, 25.88], [-0.82, 3.06, 26.08], [-2.85, 6.7, 26.73], [-2.53, 2.36, 27.73], [-9.72, 8.2, 28.84], [-0.58, 4.67, 28.33], [-9.36, 6.17, 7.15], [-9.36, 2.99, 7.33], [-7.66, 8.89, 7.47], [-7.66, 4.7, 8.0], [-9.36, 7.97, 9.02], [-9.36, 3.48, 9.33], [-7.66, 0.2, 9.32], [-7.65, 6.39, 9.82], [-9.36, 8.18, 11.69], [-9.36, 4.79, 12.07], [-7.66, 1.44, 12.08], [-7.66, 6.56, 12.4], [-9.36, 0.46, 13.61], [-9.36, 5.58, 13.93], [-7.66, 2.24, 13.94], [-7.66, 8.39, 14.32], [-9.36, 0.65, 16.25], [-9.36, 6.8, 16.63], [-7.66, 3.46, 16.64], [-7.66, 8.57, 16.97], [-9.36, 2.47, 18.17], [-9.36, 7.59, 18.5], [-7.66, 4.25, 18.51], [-7.66, 0.85, 18.89], [-9.36, 2.66, 20.82], [-9.36, 8.81, 21.2], [-7.66, 5.47, 21.21], [-7.66, 1.04, 21.53], [-9.36, 4.49, 22.74], [-9.36, 0.06, 23.06], [-7.66, 6.26, 23.07], [-7.65, 2.85, 23.47], [-9.38, 4.67, 25.32], [-9.35, 1.25, 25.79], [-7.89, 7.63, 25.74], [-7.63, 3.1, 26.07], [-9.44, 6.55, 26.99], [-9.29, 2.2, 27.62], [-6.18, 8.23, 28.44], [-7.68, 4.98, 27.97], [-2.57, 3.95, 40.86], [-10.19, 3.94, 40.86], [-1.28, 1.46, 40.8], [-8.94, 1.54, 39.54], [-1.28, 3.11, 38.8], [-8.94, 4.67, 38.33], [0.01, 2.25, 36.75], [-7.67, 2.27, 36.73], [-1.28, 4.67, 36.73], [-8.94, 4.64, 35.13], [-8.95, 1.57, 34.54], [-1.28, 2.98, 34.06], [-7.63, 0.62, 32.51], [0.02, 0.5, 32.46], [-8.99, 2.99, 32.32], [-1.24, 3.1, 30.77], [-8.86, 4.59, 30.05], [-8.89, 1.04, 29.97], [-7.68, 3.95, 40.86], [-5.09, 3.94, 40.86], [-6.39, 1.46, 40.8], [-3.83, 1.54, 39.54], [-6.39, 3.11, 38.8], [-3.84, 4.67, 38.33], [-5.1, 2.25, 36.75], [-2.57, 2.27, 36.73], [-6.38, 4.67, 36.73], [-3.84, 4.64, 35.13], [-3.81, 1.45, 34.55], [-6.37, 2.99, 34.16], [-2.54, 0.68, 32.3], [-5.09, 0.53, 32.53], [-3.82, 2.99, 32.38], [-6.39, 2.96, 30.98], [-3.98, 4.51, 30.22], [-3.89, 1.19, 29.77], [-5.12, 8.72, 40.86], [-2.54, 8.72, 40.86], [-3.83, 6.23, 40.8], [-1.28, 6.31, 39.54], [-3.84, 7.88, 38.8], [-1.28, 9.45, 38.33], [-2.55, 7.03, 36.75], [-0.01, 7.04, 36.73], [-3.83, 9.45, 36.73], [-1.29, 9.41, 35.13], [-1.26, 6.15, 34.51], [-3.82, 7.74, 34.23], [-10.21, 5.36, 32.31], [-2.55, 5.29, 32.35], [-1.32, 7.8, 32.52], [-3.87, 7.81, 31.17], [-1.24, 9.31, 30.24], [-1.38, 6.42, 29.93], [-0.02, 8.72, 40.86], [-7.64, 8.72, 40.86], [-8.94, 6.23, 40.8], [-6.39, 6.31, 39.54], [-8.94, 7.88, 38.8], [-6.39, 9.45, 38.33], [-7.65, 7.03, 36.75], [-5.12, 7.04, 36.73], [-8.93, 9.45, 36.73], [-6.39, 9.41, 35.13], [-6.45, 6.15, 34.56], [-8.95, 7.75, 34.24], [-5.07, 5.36, 32.51], [-7.63, 5.26, 32.36], [-6.4, 7.77, 32.57], [-8.88, 7.64, 31.19], [-6.36, 9.3, 30.36], [-6.29, 6.04, 29.94]], "largest_force_eV_per_A": 0.041}, "notes_on_the_results": {"warnings": ["The Fermi level has reached r²SCAN's own conduction band, whose carriers hold it back, so the barriers are less sure. The edges are read just behind the relaxed atoms.", "The joined cell has rearranged, moving an atom of S in TiS₃ by 1.8 Å, and another search could end elsewhere.", "The crystals have begun to react or mix, and the values include that. These atoms have lost at least half of their shortest bonds to their own crystal, and are bonded to the other: 3 S of TiS₃ (from S to Ir)."]}, "run_times": ["structure search with the learned potential PET-MAD and D3 (192 atoms): 586 s on 16 vCPUs (AMD EPYC).", "r²SCAN+rVV10 potentials and edges of a bulk crystal in our DFT code (8 atoms): 4 s on 16 vCPUs (AMD EPYC).", "HSE06 band edges of a bulk crystal in our DFT code (8 atoms): 6 s on 16 vCPUs (AMD EPYC).", "r²SCAN+rVV10 relaxation of a slab in our DFT code, 10 runs (72 to 192 atoms): 239 to 11,164 s each on 16 vCPUs (AMD EPYC, Intel Xeon).", "r²SCAN+rVV10 single point of a slab in our DFT code, 3 runs (192 atoms): 2,423 to 4,238 s each on 60 vCPUs (Intel Xeon).", "r²SCAN+rVV10 relaxation of a slab in our DFT code (120 atoms): 116 s on 16 vCPUs (Intel Xeon).", "r²SCAN+rVV10 single point of a slab in our DFT code (120 atoms): 190 s on 16 vCPUs (AMD EPYC).", "r²SCAN+rVV10 single point of a slab in our DFT code, 3 runs (72 atoms): 504 to 877 s each on 16 vCPUs (Intel Xeon)."]}